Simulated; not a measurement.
{"material": "P6₃/mmc Ti(0001) on F-43m ZrCoBi(110)", "family": "metals on semiconductors and insulators", "design": {"substrate": "ZrCoBi", "film": "Ti", "fit": 1}, "method": "One abrupt interface between two stoichiometric slabs in vacuum, at 0 K, with the film strained to the substrate. Indices are on the axes of each space group's standard setting. Each crystal was relaxed beforehand in r²SCAN+rVV10 in VASP. The learned potential PET-MAD ranked its faces and endings, and with D3 chose the arrangement, and but for magnetic metals and some other magnets set the film's thinning and inner displacements and each slab's far face, which DFT holds as they are. r²SCAN+rVV10 in our DFT code (PAW, 480 eV, dipole correction) relaxed up to 6 Å on each side of the interface, and the same atoms of each slab alone, for up to three pairs of endings. The values are those of the pair with the highest work of separation less the cost of its two cuts, which is the potential's less what the bare slabs gain in DFT. Band edges are those of the unstrained bulk crystals in HSE06, plus any spin–orbit shift from r²SCAN in VASP, lined up by the atoms' potentials in each slab's middle, and followed to the interface along any field there.", "check_against_measurements": {"summary": "The barriers were compared with published measurements on 249 pairs, whatever face was measured and with a pair's two barriers related by its measured gap, and were 0.45 eV off for electrons and 0.53 for holes (root mean square), with the largest misses on wide gaps. Their differences between two substrates under one metal beat predicting none, though for electrons only narrowly without the gaps of over 5 eV, but those between two metals on one substrate didn't: they were 0.44 eV off against 0.38, though 70% of those measured at 0.2 eV or more had the right sign. The works were compared with those of 62 pairs, mostly from liquid drops on ceramics or glass and then raised by 28% (the median by which the solid metals' calculated surface energies exceed their liquids' measured surface tensions), and were 0.76 J/m² too high on average, most of all on nitrides, SiC and diamond, and their differences were worse than predicting none (1.04 against 0.54 J/m²). The dipole is unchecked. Where two metals' barriers were calculated to differ by 0.65 eV or more, the measured difference was typically a third of that, so a ranking of metals is the calculation's, and may not hold in real contacts. The 25 electron barriers that were calculated at 0.6 eV or less, with 1.5 eV or more for holes, were 0.5 eV too low on average. About a fifth of the library was added after this comparison: most of its magnets, ordered alloys and semimetals, every crystal of over 24 atoms, and those with Pr, Nd or a noble gas. Eleven electron barriers with those metals, seven of them Cr's, were then 0.77 eV off, or 0.43 without Cr on BN, which was 2.2 eV too low. Three more were stopped unfinished.", "properties": {"electron barrier": {"bar": "missed, with an error in a change of substrate of 0.63 eV, against a bar of 0.40 and 1.31 for predicting no change", "least_change_taken_as_resolved": "0.65 eV"}, "hole barrier": {"bar": "missed, with an error in a change of substrate of 0.80 eV, against a bar of 0.40 and 1.71 for predicting no change", "least_change_taken_as_resolved": "0.8 eV"}}, "failed": {"a barrier's change between two metals on one substrate": "an error of 0.44 eV, against a bar of 0.40 and 0.38 for predicting no change", "work of separation": "an error in a change of 1.04 J/m², against a bar of 0.45 and 0.54 for predicting no change"}}, "known_limit": "Against measurements of liquid metals on crystals with a gap, this method's works of separation did worse than predicting no change. They are those of ideal, clean faces, and can be many times the measured ones, above all on diamond, SiC and nitrides. Our DFT code often warns that a k-mesh, which is shifted off Γ, lacks the crystal's symmetry. For 107 bulk crystals with that warning, the HSE06 gaps were within 0.1 eV of VASP's. Its effect on the slabs is untested.", "warnings": ["Nothing tests how far the two crystals would react in time, or whether this interface could be grown. Other faces, endings or oxygen contents can give very different values."], "caution": "Some of these results are doubtful; see the notes after them.", "substrate": {"formula": "ZrCoBi", "space_group": "F-43m", "lattice_lengths_A": [6.167, 6.167, 6.167], "face": "(110)", "cells_in_the_ending": 1, "outer_planes_before_relaxing": "ZrCoBi, ZrCoBi at 2.2 Å", "on_the_relaxed_bare_face": "each element's outermost atom lies at a depth of 0.0 Å for Bi, 0.4 Å for Zr and 0.5 Å for Co", "hse06_gap_eV": 1.3, "r2scan_rvv10_gap_without_spin_orbit_coupling_eV": 1.14, "spin_orbit_coupling_included": true, "bare_ionisation_energy_eV": 4.5, "bare_electron_affinity_eV": 3.2}, "film": {"formula": "Ti", "space_group": "P6_3/mmc", "lattice_lengths_A": [2.93, 2.93, 4.638], "face": "(0001)", "cells_in_the_ending": 1, "outer_planes_before_relaxing": "Ti, Ti at 2.3 Å", "note": "The lattice lengths are the unstrained crystal's, and the bare levels the strained film's.", "bare_work_function_eV": 4.71}, "fit": "11 cells of Ti(0001) on 3 of ZrCoBi(110), with [5-4-10] along [1-1-2], in 80.7 Å² and 154 atoms; the film is strained by +2.6% and −3.8% in the plane and +0.0% along its normal", "values": {"electron_barrier_eV": 0.37, "hole_barrier_eV": 0.92, "work_of_separation_J_per_m2": 3.47, "shortest_distance_across_A": 2.5, "interface_dipole_eV": 1.13}, "standard_errors": {}, "definitions": {"electron_barrier_eV": "The substrate's conduction edge less the Fermi level.", "hole_barrier_eV": "The Fermi level less the substrate's valence edge.", "work_of_separation_J_per_m2": "The energy to part the interface into two relaxed slabs, with the film still strained.", "shortest_distance_across_A": "The shortest distance between an atom of the substrate and one of the film.", "interface_dipole_eV": "How far joining raises the film's levels against the substrate's, from where a common vacuum level puts them."}, "search": ["the learned potential PET-MAD, with D3's dispersion, relaxed 32 placings, and has a work of separation of 3.73 J/m² for this one", "ZrCoBi ends, before relaxing and in one cell of its face, in ZrCoBi, ZrCoBi at 2.2 Å", "Ti ends, before relaxing and in one cell of its face, in Ti, Ti at 2.3 Å"], "other_endings": [], "bonding": "shortest distance across 2.50 Å (Ti–Co, the film's atom first); contacts within 1.17 times their covalent radii and 0.7 Å of both atoms' shortest: Ti–Co 11.2 per nm² at 2.50–3.19 Å, Ti–Zr 9.9 per nm² at 2.82–3.27 Å, Ti–Bi 11.2 per nm² at 2.82–3.31 Å", "structure": {"cell_A": [[4.361, 6.167, 0.0], [-8.722, 6.167, 0.0], [0.0, 0.0, 48.0]], "symbols": "Zr Co Bi Zr Co Bi Zr Co Bi Zr Co Bi Zr Co Bi Zr Co Bi Zr Co Bi Zr Co Bi Zr Co Bi Zr Co Bi Zr Co Bi Zr Co Bi Zr Co Bi Zr Co Bi Zr Co Bi Zr Co Bi Zr Co Bi Zr Co Bi Zr Co Bi Zr Co Bi Zr Co Bi Zr Co Bi Zr Co Bi Zr Co Bi Zr Co Bi Zr Co Bi Zr Co Bi Zr Co Bi Zr Co Bi Zr Co Bi Zr Co Bi Zr Co Bi Zr Co Bi Ti Ti Ti Ti Ti Ti Ti Ti Ti Ti Ti Ti Ti Ti Ti Ti Ti Ti Ti Ti Ti Ti Ti Ti Ti Ti Ti Ti Ti Ti Ti Ti Ti Ti Ti Ti Ti Ti Ti Ti Ti Ti Ti Ti Ti Ti Ti Ti Ti Ti Ti Ti Ti Ti Ti", "substrate_atoms": 99, "positions_from_the_learned_potential_A": [[-4.36, 6.14, 7.63], [-2.18, 10.78, 7.7], [-4.36, 9.21, 7.26], [-2.18, 9.27, 9.59], [-4.36, 7.67, 9.64], [-6.54, 6.2, 9.74], [-4.36, 6.15, 11.87], [-2.18, 10.79, 11.86], [-4.36, 9.24, 11.82], [-2.18, 9.25, 14.01], [-4.36, 7.71, 14.01], [-2.18, 6.17, 14.01], [-4.36, 12.33, 16.19], [-6.54, 4.63, 16.19], [-4.36, 9.25, 16.19], [-2.18, 9.25, 18.37], [-4.36, 7.71, 18.37], [-2.18, 6.17, 18.37], [-4.36, 6.17, 20.55], [-2.18, 10.79, 20.55], [-4.36, 9.25, 20.55], [-2.18, 9.25, 22.73], [-4.36, 7.71, 22.73], [-2.18, 6.17, 22.73], [-4.35, 6.19, 24.91], [-2.18, 10.79, 24.91], [-4.37, 9.27, 24.89], [-2.18, 9.25, 27.03], [-4.35, 7.73, 27.04], [-2.16, 6.14, 27.11], [-4.35, 6.2, 29.21], [-6.55, 4.73, 29.42], [-4.3, 9.18, 29.3], [-4.36, 12.3, 7.63], [2.18, 4.61, 7.7], [-0.0, 3.04, 7.26], [2.18, 3.11, 9.59], [-0.0, 1.5, 9.64], [2.18, 6.2, 9.74], [-4.36, 12.32, 11.87], [2.18, 4.62, 11.86], [-0.0, 3.07, 11.82], [-6.54, 9.25, 14.01], [0.0, 1.54, 14.01], [-6.54, 6.17, 14.01], [-0.0, 6.17, 16.19], [2.18, 4.63, 16.19], [0.0, 3.08, 16.19], [-6.54, 9.25, 18.37], [0.0, 1.54, 18.37], [-6.54, 6.17, 18.37], [0.0, 0.0, 20.55], [2.18, 4.63, 20.55], [-0.0, 3.08, 20.55], [-6.54, 9.25, 22.73], [0.0, 1.54, 22.73], [-6.54, 6.17, 22.73], [0.01, 0.01, 24.89], [2.18, 4.62, 24.9], [-0.0, 3.1, 24.89], [-6.54, 9.24, 27.08], [-0.01, 1.54, 27.02], [-6.55, 6.16, 27.08], [4.32, 6.12, 29.21], [2.19, 4.58, 29.37], [-0.03, 2.97, 29.25], [-0.0, 6.14, 7.63], [-2.18, 4.61, 7.7], [-0.0, 9.21, 7.26], [-2.18, 3.11, 9.59], [-0.0, 7.67, 9.64], [-2.18, 6.2, 9.74], [0.0, 6.15, 11.87], [-2.18, 4.62, 11.86], [-0.0, 9.24, 11.82], [-2.18, 3.08, 14.01], [0.0, 7.71, 14.01], [2.18, 6.17, 14.01], [-4.36, 6.17, 16.19], [-2.18, 4.63, 16.19], [0.0, 9.25, 16.19], [-2.18, 3.08, 18.37], [-0.0, 7.71, 18.37], [2.18, 6.17, 18.37], [0.0, 6.17, 20.55], [-2.18, 4.63, 20.55], [0.0, 9.25, 20.55], [-2.18, 3.08, 22.73], [-0.0, 7.71, 22.73], [2.18, 6.17, 22.73], [-0.01, 6.18, 24.9], [-2.18, 4.63, 24.92], [-4.36, 3.11, 24.88], [-2.19, 3.07, 27.07], [0.0, 7.72, 27.01], [2.18, 6.15, 27.05], [0.07, 6.07, 29.18], [-2.18, 4.65, 29.49], [-0.05, 9.21, 29.21], [-0.49, 1.15, 40.74], [-7.58, 7.46, 38.56], [-0.44, 1.17, 36.21], [-7.43, 7.5, 33.85], [-0.35, 1.31, 31.82], [-0.89, 3.96, 40.74], [0.74, 4.1, 38.56], [-0.83, 3.97, 36.21], [0.8, 4.06, 33.82], [-0.87, 4.19, 31.66], [1.49, 5.64, 40.74], [3.12, 5.78, 38.56], [1.55, 5.66, 36.21], [3.14, 5.84, 33.96], [1.74, 5.7, 31.56], [-3.66, 5.08, 40.74], [-2.03, 5.22, 38.56], [-3.61, 5.1, 36.21], [-2.07, 5.27, 33.91], [-3.62, 4.99, 31.63], [-1.29, 6.76, 40.74], [0.35, 6.9, 38.56], [-1.23, 6.78, 36.21], [0.33, 6.84, 33.85], [-1.42, 6.75, 31.62], [1.09, 8.44, 40.74], [-1.64, 2.42, 38.56], [-3.21, 2.29, 36.21], [-1.68, 2.49, 33.9], [1.18, 8.37, 31.61], [-6.44, 6.2, 40.74], [-4.81, 6.34, 38.56], [-6.38, 6.22, 36.21], [-4.83, 6.27, 33.95], [-6.46, 6.18, 31.49], [-4.06, 7.88, 40.74], [-2.43, 8.03, 38.56], [-4.0, 7.9, 36.21], [-2.4, 8.04, 33.92], [-4.12, 7.77, 31.82], [-1.68, 9.56, 40.74], [-4.41, 3.54, 38.56], [-1.63, 9.58, 36.21], [-4.44, 3.46, 33.84], [-1.82, 9.59, 31.52], [1.89, 2.83, 40.74], [-5.2, 9.15, 38.56], [1.94, 2.85, 36.21], [-5.22, 9.21, 33.86], [2.02, 2.91, 31.34], [-4.46, 10.68, 40.74], [-2.83, 10.83, 38.56], [-4.4, 10.7, 36.21], [-2.83, 10.85, 33.88], [-4.41, 10.84, 31.67]], "relaxed_positions_A": [[-4.36, 6.14, 7.63], [-2.18, 10.78, 7.7], [-4.36, 9.21, 7.26], [-2.18, 9.27, 9.59], [-4.36, 7.67, 9.64], [-6.54, 6.2, 9.74], [-4.36, 6.15, 11.87], [-2.18, 10.79, 11.86], [-4.36, 9.24, 11.82], [-2.18, 9.25, 14.01], [-4.36, 7.71, 14.01], [-2.18, 6.17, 14.01], [-4.36, 12.33, 16.19], [-6.54, 4.63, 16.19], [-4.36, 9.25, 16.19], [-2.18, 9.25, 18.37], [-4.36, 7.71, 18.37], [-2.18, 6.17, 18.37], [-4.36, 6.17, 20.55], [-2.18, 10.79, 20.55], [-4.36, 9.25, 20.55], [-2.18, 9.25, 22.73], [-4.36, 7.71, 22.73], [-2.18, 6.17, 22.73], [-4.36, 6.18, 24.91], [-2.18, 10.79, 24.92], [-4.37, 9.26, 24.9], [-2.2, 9.27, 27.06], [-4.35, 7.73, 27.05], [-2.18, 6.16, 27.12], [-4.37, 6.15, 29.23], [-6.54, 4.73, 29.43], [-4.32, 9.15, 29.32], [-4.36, 12.3, 7.63], [2.18, 4.61, 7.7], [-0.0, 3.04, 7.26], [2.18, 3.11, 9.59], [-0.0, 1.5, 9.64], [2.18, 6.2, 9.74], [-4.36, 12.32, 11.87], [2.18, 4.62, 11.86], [-0.0, 3.07, 11.82], [-6.54, 9.25, 14.01], [0.0, 1.54, 14.01], [-6.54, 6.17, 14.01], [0.0, 6.17, 16.19], [2.18, 4.63, 16.19], [0.0, 3.08, 16.19], [-6.54, 9.25, 18.37], [0.0, 1.54, 18.37], [-6.54, 6.17, 18.37], [0.0, 0.0, 20.55], [2.18, 4.63, 20.55], [0.0, 3.08, 20.55], [-6.54, 9.25, 22.73], [0.0, 1.54, 22.73], [-6.54, 6.17, 22.73], [0.0, 0.01, 24.9], [2.18, 4.62, 24.92], [-0.0, 3.09, 24.91], [-6.54, 9.25, 27.1], [-0.0, 1.55, 27.04], [-6.54, 6.18, 27.08], [4.35, 6.06, 29.21], [2.17, 4.59, 29.41], [-0.04, 2.93, 29.29], [-0.0, 6.14, 7.63], [-2.18, 4.61, 7.7], [-0.0, 9.21, 7.26], [-2.18, 3.11, 9.59], [-0.0, 7.67, 9.64], [-2.18, 6.2, 9.74], [0.0, 6.15, 11.87], [-2.18, 4.62, 11.86], [-0.0, 9.24, 11.82], [-2.18, 3.08, 14.01], [0.0, 7.71, 14.01], [2.18, 6.17, 14.01], [-4.36, 6.17, 16.19], [-2.18, 4.63, 16.19], [0.0, 9.25, 16.19], [-2.18, 3.08, 18.37], [0.0, 7.71, 18.37], [2.18, 6.17, 18.37], [0.0, 6.17, 20.55], [-2.18, 4.63, 20.55], [0.0, 9.25, 20.55], [-2.18, 3.08, 22.73], [0.0, 7.71, 22.73], [2.18, 6.17, 22.73], [-0.01, 6.17, 24.91], [-2.18, 4.63, 24.93], [-4.36, 3.09, 24.9], [-2.2, 3.09, 27.1], [0.01, 7.71, 27.04], [2.19, 6.17, 27.06], [0.07, 6.0, 29.19], [-2.19, 4.63, 29.52], [-0.06, 9.18, 29.25], [-0.5, 1.18, 40.79], [-7.59, 7.49, 38.62], [-0.44, 1.2, 36.26], [-7.43, 7.51, 33.9], [-0.41, 1.28, 31.85], [-0.9, 3.98, 40.79], [0.74, 4.13, 38.62], [-0.84, 4.0, 36.26], [0.8, 4.06, 33.89], [-0.87, 4.16, 31.72], [1.48, 5.67, 40.79], [3.12, 5.81, 38.62], [1.54, 5.68, 36.26], [3.19, 5.81, 34.0], [1.67, 5.71, 31.68], [-3.67, 5.1, 40.79], [-2.04, 5.25, 38.62], [-3.61, 5.12, 36.26], [-2.03, 5.28, 33.98], [-3.6, 5.07, 31.71], [-1.29, 6.79, 40.79], [0.34, 6.93, 38.62], [-1.24, 6.8, 36.26], [0.37, 6.89, 33.92], [-1.31, 6.79, 31.71], [1.09, 8.47, 40.79], [-1.64, 2.45, 38.62], [-3.22, 2.32, 36.26], [-1.66, 2.48, 33.94], [1.18, 8.43, 31.66], [-6.45, 6.23, 40.79], [-4.81, 6.37, 38.62], [-6.39, 6.24, 36.26], [-4.81, 6.27, 33.99], [-6.42, 6.2, 31.59], [-4.07, 7.91, 40.79], [-2.44, 8.05, 38.62], [-4.01, 7.93, 36.26], [-2.37, 8.05, 33.94], [-4.1, 7.8, 31.86], [-1.69, 9.59, 40.79], [-4.42, 3.57, 38.62], [-1.63, 9.61, 36.26], [-4.42, 3.5, 33.86], [-1.8, 9.67, 31.57], [1.88, 2.86, 40.79], [-5.21, 9.17, 38.62], [1.94, 2.88, 36.26], [-5.24, 9.21, 33.9], [1.99, 2.95, 31.45], [-4.46, 10.71, 40.79], [-2.83, 10.86, 38.62], [-4.41, 10.73, 36.26], [-2.85, 10.84, 33.95], [-4.41, 10.82, 31.71]], "largest_force_eV_per_A": 0.078}, "notes_on_the_results": {"warnings": ["The slab of ZrCoBi carries a field, by which its levels are put 0.17 eV lower at the interface than in its middle. The values are less sure for that.", "Alone, the slab of ZrCoBi has states deep in its gap, as a face that isn't fully reconstructed does. Its bare levels, the dipole and the work may therefore be far from a real surface's, and so may the line-up where the crystals hardly bond."]}, "run_times": ["structure search with the learned potential PET-MAD and D3 (154 atoms): 242 s on 16 vCPUs (AMD EPYC).", "r²SCAN+rVV10 potentials and edges of a bulk crystal in our DFT code (3 atoms): 6 s on 16 vCPUs (AMD EPYC).", "HSE06 band edges of a bulk crystal in our DFT code (3 atoms): 12 s on 16 vCPUs (Intel Xeon).", "r²SCAN+rVV10 relaxation of a slab in our DFT code, 3 runs (55 to 154 atoms): 42 to 607 s each on 16 vCPUs (AMD EPYC).", "r²SCAN+rVV10 single point of a slab in our DFT code (154 atoms): 384 s on 60 vCPUs (AMD EPYC).", "r²SCAN+rVV10 single point of a slab in our DFT code, 2 runs (55 to 99 atoms): 94 to 504 s each on 16 vCPUs (Intel Xeon)."]}